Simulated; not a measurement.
{"material": "Pm-3m LuPd(110) on Fddd SrN₆(011)", "family": "metals on semiconductors and insulators", "design": {"substrate": "SrN6", "film": "LuPd", "fit": 1}, "method": "One abrupt interface between two stoichiometric slabs in vacuum, at 0 K, with the film strained to the substrate. Indices are on the axes of each space group's standard setting. Each crystal was relaxed beforehand in r²SCAN+rVV10 in VASP. The learned potential PET-MAD ranked its faces and endings, and with D3 chose the arrangement, and but for magnetic metals and some other magnets set the film's thinning and inner displacements and each slab's far face, which DFT holds as they are. r²SCAN+rVV10 in our DFT code (PAW, 480 eV, dipole correction) relaxed up to 6 Å on each side of the interface, and the same atoms of each slab alone, for up to three pairs of endings. The values are those of the pair with the highest work of separation less the cost of its two cuts, which is the potential's less what the bare slabs gain in DFT. Band edges are those of the unstrained bulk crystals in HSE06, plus any spin–orbit shift from r²SCAN in VASP, lined up by the atoms' potentials in each slab's middle, and followed to the interface along any field there.", "check_against_measurements": {"summary": "The barriers were compared with published measurements on 249 pairs, whatever face was measured and with a pair's two barriers related by its measured gap, and were 0.45 eV off for electrons and 0.53 for holes (root mean square), with the largest misses on wide gaps. Their differences between two substrates under one metal beat predicting none, though for electrons only narrowly without the gaps of over 5 eV, but those between two metals on one substrate didn't: they were 0.44 eV off against 0.38, though 70% of those measured at 0.2 eV or more had the right sign. The works were compared with those of 62 pairs, mostly from liquid drops on ceramics or glass and then raised by 28% (the median by which the solid metals' calculated surface energies exceed their liquids' measured surface tensions), and were 0.76 J/m² too high on average, most of all on nitrides, SiC and diamond, and their differences were worse than predicting none (1.04 against 0.54 J/m²). The dipole is unchecked. Where two metals' barriers were calculated to differ by 0.65 eV or more, the measured difference was typically a third of that, so a ranking of metals is the calculation's, and may not hold in real contacts. The 25 electron barriers that were calculated at 0.6 eV or less, with 1.5 eV or more for holes, were 0.5 eV too low on average. About a fifth of the library was added after this comparison: most of its magnets, ordered alloys and semimetals, every crystal of over 24 atoms, and those with Pr, Nd or a noble gas. Eleven electron barriers with those metals, seven of them Cr's, were then 0.77 eV off, or 0.43 without Cr on BN, which was 2.2 eV too low. Three more were stopped unfinished.", "properties": {"electron barrier": {"bar": "missed, with an error in a change of substrate of 0.63 eV, against a bar of 0.40 and 1.31 for predicting no change", "least_change_taken_as_resolved": "0.65 eV"}, "hole barrier": {"bar": "missed, with an error in a change of substrate of 0.80 eV, against a bar of 0.40 and 1.71 for predicting no change", "least_change_taken_as_resolved": "0.8 eV"}}, "failed": {"a barrier's change between two metals on one substrate": "an error of 0.44 eV, against a bar of 0.40 and 0.38 for predicting no change", "work of separation": "an error in a change of 1.04 J/m², against a bar of 0.45 and 0.54 for predicting no change"}}, "known_limit": "Against measurements of liquid metals on crystals with a gap, this method's works of separation did worse than predicting no change. They are those of ideal, clean faces, and can be many times the measured ones, above all on diamond, SiC and nitrides. Where our DFT code holds a lanthanide's 4f shell in the core, it uses pslibrary's PAW files with an added f projector. That projector was set by agreement with VASP, so a repeat in VASP isn't wholly independent. Our DFT code often warns that a k-mesh, which is shifted off Γ, lacks the crystal's symmetry. For 107 bulk crystals with that warning, the HSE06 gaps were within 0.1 eV of VASP's. Its effect on the slabs is untested.", "warnings": ["The 4f electrons of Lu are held in the core, as for a trivalent atom, by pslibrary's PAW files with an added f projector that was set by agreement with VASP.", "Nothing tests how far the two crystals would react in time, or whether this interface could be grown. Other faces, endings or oxygen contents can give very different values."], "substrate": {"formula": "SrN6", "space_group": "Fddd", "lattice_lengths_A": [6.105, 11.567, 11.611], "face": "(011)", "cells_in_the_ending": 1, "outer_planes_before_relaxing": "N₂, N₂ at 0.5 Å, N₂ at 1.1 Å, Sr₂ at 1.6 Å", "on_the_relaxed_bare_face": "each element's outermost atom lies at a depth of 0.0 Å for N and 1.5 Å for Sr", "hse06_gap_eV": 4.91, "r2scan_rvv10_gap_without_spin_orbit_coupling_eV": 4.04, "spin_orbit_coupling_included": true, "bare_ionisation_energy_eV": 7.14, "bare_electron_affinity_eV": 2.22}, "film": {"formula": "LuPd", "space_group": "Pm-3m", "lattice_lengths_A": [3.395, 3.395, 3.395], "face": "(110)", "cells_in_the_ending": 1, "outer_planes_before_relaxing": "LuPd, LuPd at 2.4 Å", "on_the_relaxed_bare_face": "each element's outermost atom lies at a depth of 0.0 Å for Lu and 0.2 Å for Pd", "note": "The lattice lengths are the unstrained crystal's, and the bare levels the strained film's.", "bare_work_function_eV": 3.55}, "fit": "3 cells of LuPd(110) on 1 of SrN₆(011), with [1-11] along [100], in 50.0 Å² and 100 atoms; the film is strained by +3.8% and −1.5% in the plane and −1.0% along its normal", "values": {"electron_barrier_eV": 1.53, "hole_barrier_eV": 3.39, "work_of_separation_J_per_m2": 0.98, "shortest_distance_across_A": 2.16, "interface_dipole_eV": -0.2}, "standard_errors": {}, "definitions": {"electron_barrier_eV": "The substrate's conduction edge less the Fermi level.", "hole_barrier_eV": "The Fermi level less the substrate's valence edge.", "work_of_separation_J_per_m2": "The energy to part the interface into two relaxed slabs, with the film still strained.", "shortest_distance_across_A": "The shortest distance between an atom of the substrate and one of the film.", "interface_dipole_eV": "How far joining raises the film's levels against the substrate's, from where a common vacuum level puts them."}, "search": ["the learned potential PET-MAD, with D3's dispersion, relaxed 32 placings, and has a work of separation of 1.05 J/m² for this one", "SrN₆ ends, before relaxing and in one cell of its face, in N₂, N₂ at 0.5 Å, N₂ at 1.1 Å, Sr₂ at 1.6 Å", "LuPd ends, before relaxing and in one cell of its face, in LuPd, LuPd at 2.4 Å"], "other_endings": [], "bonding": "shortest distance across 2.16 Å (Lu–N, the film's atom first); contacts within 1.17 times their covalent radii and 0.7 Å of both atoms' shortest: Lu–N 12.0 per nm² at 2.16–2.46 Å, Pd–N 2.0 per nm² at 2.17 Å, Pd–Sr 2.0 per nm² at 3.54 Å", "structure": {"cell_A": [[6.105, 0.0, 0.0], [0.0, 8.195, 0.0], [0.0, 0.0, 44.8]], "symbols": "N N N N N N Sr Sr N N N N N N N N N N N N Sr Sr N N N N N N N N N N N N Sr Sr N N N N N N N N N N N N Sr Sr N N N N N N N N N N N N Sr Sr N N N N N N Lu Pd Lu Pd Lu Pd Lu Pd Lu Pd Lu Pd Lu Pd Lu Pd Lu Pd Lu Pd Lu Pd Lu Pd Lu Pd Lu Pd Lu Pd", "substrate_atoms": 70, "positions_from_the_learned_potential_A": [[0.57, 3.42, 6.97], [0.95, 7.52, 6.99], [1.55, 2.92, 7.32], [6.08, 7.01, 7.33], [2.57, 2.42, 7.69], [5.06, 6.51, 7.7], [4.59, 3.97, 8.46], [3.03, 8.06, 8.46], [5.19, 1.39, 8.95], [2.43, 5.48, 8.95], [6.1, 0.88, 9.48], [1.53, 4.98, 9.48], [0.91, 0.36, 10.0], [0.62, 4.45, 10.0], [3.69, 7.64, 11.01], [3.94, 3.55, 11.01], [4.58, 7.1, 11.54], [3.05, 3.01, 11.54], [5.47, 6.59, 12.1], [2.16, 2.49, 12.1], [1.53, 8.15, 12.56], [6.1, 4.05, 12.56], [2.16, 5.61, 13.03], [5.47, 1.51, 13.03], [3.05, 5.08, 13.59], [4.58, 0.98, 13.59], [3.94, 4.52, 14.12], [3.69, 0.42, 14.12], [0.64, 3.6, 15.1], [0.89, 7.69, 15.1], [1.53, 3.04, 15.64], [6.1, 7.14, 15.64], [2.41, 2.51, 16.19], [5.22, 6.6, 16.19], [4.58, 4.07, 16.66], [3.05, 8.16, 16.66], [5.22, 1.53, 17.12], [2.41, 5.63, 17.12], [6.1, 1.0, 17.68], [1.53, 5.09, 17.68], [0.89, 0.44, 18.22], [0.64, 4.54, 18.22], [3.69, 7.71, 19.2], [3.94, 3.61, 19.2], [4.58, 7.15, 19.73], [3.05, 3.05, 19.73], [5.47, 6.62, 20.29], [2.16, 2.52, 20.29], [1.53, 8.18, 20.76], [6.1, 4.08, 20.76], [2.15, 5.64, 21.13], [5.49, 1.52, 21.41], [3.04, 5.19, 21.72], [4.6, 0.94, 21.9], [3.94, 4.7, 22.29], [3.71, 0.33, 22.37], [0.65, 3.85, 23.44], [1.02, 7.57, 23.44], [1.52, 3.17, 23.84], [0.11, 7.17, 24.05], [2.4, 2.51, 24.24], [5.31, 6.79, 24.7], [4.46, 4.32, 24.7], [3.06, 0.03, 24.87], [5.18, 1.77, 24.97], [2.84, 6.02, 26.17], [5.97, 1.39, 25.72], [2.32, 4.84, 26.07], [0.68, 0.96, 26.49], [1.58, 4.29, 27.02], [5.58, 7.97, 37.83], [2.52, 7.98, 37.6], [1.5, 6.6, 35.4], [0.49, 1.14, 35.53], [5.58, 7.96, 33.07], [2.52, 7.96, 33.07], [1.53, 6.58, 30.72], [0.53, 1.09, 30.61], [5.74, 7.9, 28.27], [2.82, 8.03, 28.58], [1.51, 2.51, 37.83], [4.55, 2.51, 37.6], [3.54, 1.14, 35.4], [2.52, 3.87, 35.53], [1.51, 2.5, 33.07], [4.56, 2.5, 33.07], [3.59, 1.12, 30.77], [2.48, 3.83, 30.69], [1.55, 2.46, 28.18], [4.5, 2.45, 28.57], [3.54, 5.24, 37.83], [0.48, 5.24, 37.6], [5.57, 3.87, 35.4], [4.56, 6.6, 35.53], [3.54, 5.23, 33.07], [0.49, 5.23, 33.07], [5.56, 3.83, 30.71], [4.67, 6.56, 30.64], [3.4, 5.28, 28.23], [0.27, 5.23, 28.49]], "relaxed_positions_A": [[0.57, 3.42, 6.97], [0.95, 7.52, 6.99], [1.55, 2.92, 7.32], [6.08, 7.01, 7.33], [2.57, 2.42, 7.69], [5.06, 6.51, 7.7], [4.59, 3.97, 8.46], [3.03, 8.06, 8.46], [5.19, 1.39, 8.95], [2.43, 5.48, 8.95], [6.1, 0.88, 9.48], [1.53, 4.98, 9.48], [0.91, 0.36, 10.0], [0.62, 4.45, 10.0], [3.69, 7.64, 11.01], [3.94, 3.55, 11.01], [4.58, 7.1, 11.54], [3.05, 3.01, 11.54], [5.47, 6.59, 12.1], [2.16, 2.49, 12.1], [1.53, 8.15, 12.56], [6.1, 4.05, 12.56], [2.16, 5.61, 13.03], [5.47, 1.51, 13.03], [3.05, 5.08, 13.59], [4.58, 0.98, 13.59], [3.94, 4.52, 14.12], [3.69, 0.42, 14.12], [0.64, 3.6, 15.1], [0.89, 7.69, 15.1], [1.53, 3.04, 15.64], [6.1, 7.14, 15.64], [2.41, 2.51, 16.19], [5.22, 6.6, 16.19], [4.58, 4.07, 16.66], [3.05, 8.16, 16.66], [5.22, 1.53, 17.12], [2.41, 5.63, 17.12], [6.1, 1.0, 17.68], [1.53, 5.09, 17.68], [0.89, 0.44, 18.22], [0.64, 4.54, 18.22], [3.69, 7.71, 19.2], [3.94, 3.61, 19.2], [4.58, 7.15, 19.73], [3.05, 3.05, 19.73], [5.47, 6.62, 20.29], [2.16, 2.52, 20.29], [1.53, 8.18, 20.76], [6.1, 4.08, 20.76], [2.17, 5.64, 21.07], [5.49, 1.54, 21.36], [3.04, 5.17, 21.68], [4.6, 0.94, 21.84], [3.92, 4.68, 22.28], [3.73, 0.31, 22.3], [0.67, 3.87, 23.32], [1.03, 7.52, 23.31], [1.51, 3.12, 23.68], [0.11, 7.12, 23.91], [2.34, 2.38, 24.04], [5.31, 6.74, 24.55], [4.49, 4.25, 24.73], [3.02, -0.04, 24.92], [5.21, 1.67, 24.74], [2.8, 5.88, 25.93], [5.99, 1.31, 25.5], [2.26, 4.69, 25.94], [0.65, 0.93, 26.33], [1.46, 4.27, 26.9], [5.48, 8.04, 37.67], [2.42, 8.04, 37.44], [1.41, 6.67, 35.24], [0.39, 1.2, 35.37], [5.48, 8.03, 32.91], [2.43, 8.03, 32.91], [1.44, 6.64, 30.56], [0.47, 1.16, 30.49], [5.65, 7.96, 28.16], [2.78, 8.07, 28.46], [1.41, 2.57, 37.67], [4.46, 2.58, 37.44], [3.44, 1.2, 35.24], [2.43, 3.93, 35.37], [1.41, 2.57, 32.91], [4.46, 2.57, 32.91], [3.52, 1.18, 30.61], [2.39, 3.88, 30.55], [1.46, 2.45, 28.07], [4.43, 2.5, 28.43], [3.45, 5.31, 37.67], [0.39, 5.31, 37.44], [5.48, 3.93, 35.24], [4.46, 6.67, 35.37], [3.44, 5.3, 32.91], [0.39, 5.3, 32.91], [5.46, 3.91, 30.53], [4.6, 6.6, 30.48], [3.27, 5.36, 28.09], [0.18, 5.3, 28.32]], "largest_force_eV_per_A": 0.171}, "run_times": ["structure search with the learned potential PET-MAD and D3 (100 atoms): 290 s on 16 vCPUs (AMD EPYC).", "r²SCAN+rVV10 potentials and edges of a bulk crystal in our DFT code (14 atoms): 7 s on 16 vCPUs (AMD EPYC).", "HSE06 band edges of a bulk crystal in our DFT code (14 atoms): 13 s on 16 vCPUs (AMD EPYC).", "r²SCAN+rVV10 relaxation of a slab in our DFT code, 2 runs (30 to 100 atoms): 82 to 1,475 s each on 16 vCPUs (Intel Xeon).", "r²SCAN+rVV10 single point of a slab in our DFT code, 2 runs (30 to 100 atoms): 131 to 623 s each on 16 vCPUs (Intel Xeon).", "r²SCAN+rVV10 relaxation of a slab in our DFT code (70 atoms): 60 s on 16 vCPUs (Intel Xeon).", "r²SCAN+rVV10 single point of a slab in our DFT code (70 atoms): 66 s on 16 vCPUs (Intel Xeon)."]}